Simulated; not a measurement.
{"formula": "YPt3Sn", "space_group": "I4mm", "property": "Bader charges", "method": {"name": "r²SCAN, with Bader's analysis of the density", "program": "our DFT code", "known_error": "In our tests on over 100 crystals, our DFT code's and VASP's mean charges of an element differed by 0.01 e in the median, and by about 0.3 e at most, in perchlorates, where our DFT code's match a calculation with all the electrons."}, "notes": ["Sites are numbered by element in the order of the structure's list, and are given only where an element's atoms differ by 0.05 e or more.", "A Bader charge is not an oxidation state: in a salt it's usually smaller, and in an alloy it also counts how the atoms share the space.", "Our own script averages the atoms' charges, and gives any maximum of the density on a bond between two like atoms of a non-metal or metalloid to those atoms.", "Electrons between the atoms, as in an electride, count as an atom's unless the density has a maximum there.", "The values leave out spin–orbit coupling."], "caution": "The crystal's structure or ground state is in some doubt; see the notes after the results.", "values": {"mean_charges_e": {"Y": 1.85, "Pt": -0.83, "Sn": 0.63}, "charges_of_unlike_sites_e": {"Pt1": -1.18, "Pt2": -0.65}, "mean_basin_volumes_Å3": {"Y": 15.3, "Pt": 21.6, "Sn": 20.8}}, "structure": {"cell": {"a": 4.065, "c": 12.218}, "sites": [["Y", "2a", 0, 0, 0], ["Pt", "2a", 0, 0, 0.455], ["Pt", "4b", 0, 0.5, 0.3034], ["Sn", "2a", 0, 0, 0.6635]], "relaxed_in": "r²SCAN", "starting_structure": "a guess, made by putting other elements into a known structure and scaling its cell"}, "ground_state": {"method": "r²SCAN", "program": "our DFT code", "energy_above_hull_meV_per_atom": 118, "magnetic_order": "none"}, "notes_on_the_results": {"notes": ["The remaining notes are on the crystal's structure and ground state.", "The crystal's relaxation moved far from the starting structure."]}, "run_times": {"this_property": ["Our DFT code, r²SCAN single point with Bader charges (5 atoms, 864 k-points): 27 s on 4 vCPUs (AMD EPYC)."]}}